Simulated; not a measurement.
{"formula": "SrHf2F10", "space_group": "C2/c", "property": "infrared spectrum", "method": {"name": "r²SCAN, from the harmonic vibrations at Γ and the Born charges", "program": "dft", "known_error": "In our tests of r²SCAN on 200 measured infrared and Raman lines of 41 crystals, half of the frequencies were within 1.6% and nine in ten within 7%, soft ones worst, but no intensity was compared with a measurement."}, "notes": ["By symmetry, the optical modes are 18Ag + 21Bg, seen in Raman spectra alone; and 17Au + 19Bu, seen in infrared spectra alone.", "Only a few kinds of bond are examined in naming a mode's motion, so it may also stretch others.", "The lines are at their harmonic, transverse frequencies. Stability away from Γ wasn't calculated. Intensities are areas, averaged over directions and for a mole of the formula as it's written. A relative one has the largest as 100, and is null where symmetry forbids the line. Brackets give the direction of the field that is absorbed. Only the main shares of the kinetic energy are given.", "The values leave out spin–orbit coupling.", "The remaining notes are on the crystal's structure and ground state.", "The gap of a halide in r²SCAN is typically 25 to 35% too narrow, by our tests."], "caution": "Some of these results are doubtful; see the notes after them.", "structure": {"cell": {"a": 5.783, "b": 15.683, "c": 8.727, "beta": 106.35}, "sites": [["Sr", "4e", 0, 0.0703, 0.25], ["Hf", "8f", 0.1865, 0.3477, 0.0864], ["F", "4e", 0, 0.3111, 0.25], ["F", "4e", 0, 0.8024, 0.25], ["F", "8f", 0.1315, 0.3634, 0.5692], ["F", "8f", 0.1352, 0.2116, 0.0696], ["F", "8f", 0.1893, 0.06, 1.0263], ["F", "8f", 0.2424, 0.4434, 0.2397]], "relaxed_in": "r²SCAN", "starting_structure": "a guess, made by putting other elements into a known structure and scaling its cell"}, "values": {"infrared_active_lines": 36, "strongest_line_cm-1": 454, "its_intensity_km_per_mol": 572, "total_intensity_km_per_mol": 3623, "highest_polar_longitudinal_frequency_cm-1": 627, "lines": [{"frequency_cm-1": 31, "symmetry": "Bu (⊥ b)", "relative_intensity": 1, "raman_active": false, "kinetic_energy": "F 68%, Hf 28%"}, {"frequency_cm-1": 33, "symmetry": "Bg", "relative_intensity": null, "raman_active": true, "kinetic_energy": "F 50%, Hf 38%"}, {"frequency_cm-1": 64, "symmetry": "Ag", "relative_intensity": null, "raman_active": true, "kinetic_energy": "Sr 53%, F 33%"}, {"frequency_cm-1": 71, "symmetry": "Au (∥ b)", "relative_intensity": 4, "raman_active": false, "kinetic_energy": "F 73%, Sr 16%"}, {"frequency_cm-1": 71, "symmetry": "Bg", "relative_intensity": null, "raman_active": true, "kinetic_energy": "F 42%, Hf 36%, Sr 22%"}, {"frequency_cm-1": 77, "symmetry": "Bu (⊥ b)", "relative_intensity": 0, "raman_active": false, "kinetic_energy": "F 89%"}, {"frequency_cm-1": 78, "symmetry": "Bg", "relative_intensity": null, "raman_active": true, "kinetic_energy": "F 56%, Hf 26%, Sr 18%"}, {"frequency_cm-1": 86, "symmetry": "Bg", "relative_intensity": null, "raman_active": true, "kinetic_energy": "F 92%"}, {"frequency_cm-1": 88, "symmetry": "Ag", "relative_intensity": null, "raman_active": true, "kinetic_energy": "F 68%, Hf 25%"}, {"frequency_cm-1": 92, "symmetry": "Bu (⊥ b)", "relative_intensity": 6, "raman_active": false, "kinetic_energy": "F 60%, Sr 25%, Hf 15%"}, {"frequency_cm-1": 94, "symmetry": "Ag", "relative_intensity": null, "raman_active": true, "kinetic_energy": "F 73%, Hf 27%"}, {"frequency_cm-1": 98, "symmetry": "Au (∥ b)", "relative_intensity": 0, "raman_active": false, "kinetic_energy": "F 80%, Hf 19%"}, {"frequency_cm-1": 108, "symmetry": "Bu (⊥ b)", "relative_intensity": 14, "raman_active": false, "kinetic_energy": "Sr 44%, F 42%"}, {"frequency_cm-1": 110, "symmetry": "Bg", "relative_intensity": null, "raman_active": true, "kinetic_energy": "F 71%, Sr 16%"}, {"frequency_cm-1": 111, "symmetry": "Au (∥ b)", "relative_intensity": 8, "raman_active": false, "kinetic_energy": "Sr 39%, F 32%, Hf 29%"}, {"frequency_cm-1": 125, "symmetry": "Ag", "relative_intensity": null, "raman_active": true, "kinetic_energy": "F 60%, Hf 32%"}, {"frequency_cm-1": 127, "symmetry": "Au (∥ b)", "relative_intensity": 0, "raman_active": false, "kinetic_energy": "F 71%, Hf 25%"}, {"frequency_cm-1": 129, "symmetry": "Bg", "relative_intensity": null, "raman_active": true, "kinetic_energy": "Sr 43%, Hf 34%, F 23%"}, {"frequency_cm-1": 129, "symmetry": "Bu (⊥ b)", "relative_intensity": 0, "raman_active": false, "kinetic_energy": "F 57%, Sr 25%, Hf 18%"}, {"frequency_cm-1": 139, "symmetry": "Ag", "relative_intensity": null, "raman_active": true, "kinetic_energy": "F 75%, Hf 19%"}, {"frequency_cm-1": 139, "symmetry": "Bu (⊥ b)", "relative_intensity": 14, "raman_active": false, "kinetic_energy": "F 61%, Sr 31%"}, {"frequency_cm-1": 141, "symmetry": "Bg", "relative_intensity": null, "raman_active": true, "kinetic_energy": "F 81%"}, {"frequency_cm-1": 145, "symmetry": "Au (∥ b)", "relative_intensity": 14, "raman_active": false, "kinetic_energy": "F 54%, Hf 38%"}, {"frequency_cm-1": 154, "symmetry": "Bu (⊥ b)", "relative_intensity": 4, "raman_active": false, "kinetic_energy": "F 70%, Sr 23%"}, {"frequency_cm-1": 154, "symmetry": "Bg", "relative_intensity": null, "raman_active": true, "kinetic_energy": "F 51%, Hf 28%, Sr 21%"}, {"frequency_cm-1": 160, "symmetry": "Ag", "relative_intensity": null, "raman_active": true, "kinetic_energy": "F 63%, Hf 26%"}, {"frequency_cm-1": 163, "symmetry": "Bg", "relative_intensity": null, "raman_active": true, "kinetic_energy": "F 45%, Sr 31%, Hf 23%"}, {"frequency_cm-1": 168, "symmetry": "Ag", "relative_intensity": null, "raman_active": true, "kinetic_energy": "F 67%, Hf 33%"}, {"frequency_cm-1": 174, "symmetry": "Au (∥ b)", "relative_intensity": 3, "raman_active": false, "kinetic_energy": "F 68%, Hf 25%"}, {"frequency_cm-1": 190, "symmetry": "Bg", "relative_intensity": null, "raman_active": true, "kinetic_energy": "F 66%, Hf 27%"}, {"frequency_cm-1": 195, "symmetry": "Bu (⊥ b)", "relative_intensity": 24, "raman_active": false, "kinetic_energy": "F 90%"}, {"frequency_cm-1": 200, "symmetry": "Ag", "relative_intensity": null, "raman_active": true, "kinetic_energy": "F 63%, Hf 28%"}, {"frequency_cm-1": 201, "symmetry": "Bu (⊥ b)", "relative_intensity": 38, "raman_active": false, "kinetic_energy": "F 77%, Hf 17%"}, {"frequency_cm-1": 206, "symmetry": "Bg", "relative_intensity": null, "raman_active": true, "kinetic_energy": "F 89%"}, {"frequency_cm-1": 207, "symmetry": "Au (∥ b)", "relative_intensity": 8, "raman_active": false, "kinetic_energy": "F 91%"}, {"frequency_cm-1": 213, "symmetry": "Au (∥ b)", "relative_intensity": 0, "raman_active": false, "kinetic_energy": "F 90%"}, {"frequency_cm-1": 222, "symmetry": "Bg", "relative_intensity": null, "raman_active": true, "kinetic_energy": "F 83%"}, {"frequency_cm-1": 234, "symmetry": "Ag", "relative_intensity": null, "raman_active": true, "kinetic_energy": "F 64%, Hf 32%"}, {"frequency_cm-1": 240, "symmetry": "Bu (⊥ b)", "relative_intensity": 11, "raman_active": false, "kinetic_energy": "F 85%"}, {"frequency_cm-1": 246, "symmetry": "Au (∥ b)", "relative_intensity": 2, "raman_active": false, "kinetic_energy": "F 85%, Hf 15%"}, {"frequency_cm-1": 249, "symmetry": "Ag", "relative_intensity": null, "raman_active": true, "kinetic_energy": "F 86%"}, {"frequency_cm-1": 253, "symmetry": "Bu (⊥ b)", "relative_intensity": 11, "raman_active": false, "kinetic_energy": "F 86%"}, {"frequency_cm-1": 265, "symmetry": "Bg", "relative_intensity": null, "raman_active": true, "kinetic_energy": "F 87%"}, {"frequency_cm-1": 295, "symmetry": "Au (∥ b)", "relative_intensity": 41, "raman_active": false, "kinetic_energy": "F 83%, Hf 16%"}, {"frequency_cm-1": 297, "symmetry": "Ag", "relative_intensity": null, "raman_active": true, "kinetic_energy": "F 93%"}, {"frequency_cm-1": 320, "symmetry": "Bu (⊥ b)", "relative_intensity": 32, "raman_active": false, "kinetic_energy": "F 84%, Hf 15%"}, {"frequency_cm-1": 325, "symmetry": "Bg", "relative_intensity": null, "raman_active": true, "kinetic_energy": "F 92%"}, {"frequency_cm-1": 327, "symmetry": "Ag", "relative_intensity": null, "raman_active": true, "kinetic_energy": "F 85%"}, {"frequency_cm-1": 330, "symmetry": "Au (∥ b)", "relative_intensity": 0, "raman_active": false, "kinetic_energy": "F 88%"}, {"frequency_cm-1": 331, "symmetry": "Bu (⊥ b)", "relative_intensity": 14, "raman_active": false, "kinetic_energy": "F 97%"}, {"frequency_cm-1": 344, "symmetry": "Ag", "relative_intensity": null, "raman_active": true, "kinetic_energy": "F 97%"}, {"frequency_cm-1": 345, "symmetry": "Au (∥ b)", "relative_intensity": 20, "raman_active": false, "kinetic_energy": "F 84%, Hf 16%"}, {"frequency_cm-1": 384, "symmetry": "Au (∥ b)", "relative_intensity": 1, "raman_active": false, "kinetic_energy": "F 97%"}, {"frequency_cm-1": 390, "symmetry": "Bu (⊥ b)", "relative_intensity": 11, "raman_active": false, "kinetic_energy": "F 99%", "motion": "stretches Hf–F"}, {"frequency_cm-1": 407, "symmetry": "Bg", "relative_intensity": null, "raman_active": true, "kinetic_energy": "F 100%", "motion": "stretches Hf–F"}, {"frequency_cm-1": 441, "symmetry": "Ag", "relative_intensity": null, "raman_active": true, "kinetic_energy": "F 100%", "motion": "stretches Hf–F"}, {"frequency_cm-1": 444, "symmetry": "Au (∥ b)", "relative_intensity": 68, "raman_active": false, "kinetic_energy": "F 94%", "motion": "stretches Hf–F"}, {"frequency_cm-1": 445, "symmetry": "Bg", "relative_intensity": null, "raman_active": true, "kinetic_energy": "F 98%", "motion": "stretches Hf–F"}, {"frequency_cm-1": 454, "symmetry": "Bu (⊥ b)", "relative_intensity": 100, "raman_active": false, "kinetic_energy": "F 94%", "motion": "stretches Hf–F"}, {"frequency_cm-1": 459, "symmetry": "Ag", "relative_intensity": null, "raman_active": true, "kinetic_energy": "F 94%", "motion": "stretches Hf–F"}, {"frequency_cm-1": 470, "symmetry": "Bg", "relative_intensity": null, "raman_active": true, "kinetic_energy": "F 93%", "motion": "stretches Hf–F"}, {"frequency_cm-1": 470, "symmetry": "Bu (⊥ b)", "relative_intensity": 85, "raman_active": false, "kinetic_energy": "F 94%", "motion": "stretches Hf–F"}, {"frequency_cm-1": 484, "symmetry": "Bg", "relative_intensity": null, "raman_active": true, "kinetic_energy": "F 97%", "motion": "stretches Hf–F"}, {"frequency_cm-1": 484, "symmetry": "Ag", "relative_intensity": null, "raman_active": true, "kinetic_energy": "F 95%", "motion": "stretches Hf–F"}, {"frequency_cm-1": 490, "symmetry": "Bu (⊥ b)", "relative_intensity": 27, "raman_active": false, "kinetic_energy": "F 95%", "motion": "stretches Hf–F"}, {"frequency_cm-1": 502, "symmetry": "Au (∥ b)", "relative_intensity": 1, "raman_active": false, "kinetic_energy": "F 94%", "motion": "stretches Hf–F"}, {"frequency_cm-1": 513, "symmetry": "Bg", "relative_intensity": null, "raman_active": true, "kinetic_energy": "F 95%", "motion": "stretches Hf–F"}, {"frequency_cm-1": 525, "symmetry": "Bg", "relative_intensity": null, "raman_active": true, "kinetic_energy": "F 92%", "motion": "stretches Hf–F"}, {"frequency_cm-1": 527, "symmetry": "Ag", "relative_intensity": null, "raman_active": true, "kinetic_energy": "F 90%", "motion": "stretches Hf–F"}, {"frequency_cm-1": 529, "symmetry": "Bu (⊥ b)", "relative_intensity": 43, "raman_active": false, "kinetic_energy": "F 93%", "motion": "stretches Hf–F"}, {"frequency_cm-1": 549, "symmetry": "Au (∥ b)", "relative_intensity": 20, "raman_active": false, "kinetic_energy": "F 92%", "motion": "stretches Hf–F"}, {"frequency_cm-1": 593, "symmetry": "Au (∥ b)", "relative_intensity": 8, "raman_active": false, "kinetic_energy": "F 94%", "motion": "stretches Hf–F"}, {"frequency_cm-1": 611, "symmetry": "Ag", "relative_intensity": null, "raman_active": true, "kinetic_energy": "F 94%", "motion": "stretches Hf–F"}, {"frequency_cm-1": 622, "symmetry": "Bg", "relative_intensity": null, "raman_active": true, "kinetic_energy": "F 98%", "motion": "stretches Hf–F"}, {"frequency_cm-1": 625, "symmetry": "Bu (⊥ b)", "relative_intensity": 1, "raman_active": false, "kinetic_energy": "F 100%", "motion": "stretches Hf–F"}]}, "ground_state": {"method": "r²SCAN", "program": "dft", "energy_above_hull_meV_per_atom": 24, "magnetic_order": "none"}, "notes_on_the_results": {"notes": ["The second strongest line, at 470 cm⁻¹, is 85% as strong as the strongest, so a small error could make them change places.", "The Born charges, as means over directions and each element's atoms, are 2.63 for Sr, 4.49 for Hf and −1.16 for F. A line's dipole needn't follow from the mean Born charges, since their principal values run from −2.53 to −0.60 for F."]}, "run_times": {"this_property": ["r²SCAN DFPT Γ-point phonons, permittivity and Born charges with their ground state (26 atoms, 24 k-points, further k-points of its own for the field's response): 1.9 min on 16 vCPUs (Intel Xeon)."]}}